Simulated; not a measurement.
{"formula": "La2Mg3Cu9", "space_group": "C222", "property": "orbital make-up of the electronic states", "method": {"name": "r²SCAN, with Löwdin's projections of the states", "program": "our DFT code", "known_error": "In our tests on 61 crystals, our DFT code and VASP agreed within 0.05 eV on a centre and 1 point on a share nine times in ten, but another choice of orbitals often changes a share by 10 to 60% of itself, and typically moves a centre by 0.1 eV, or by 0.3 for an early metal's d and 0.7 for a metal's p."}, "notes": ["Our DFT code projects the states on free atoms' orbitals, made orthogonal by Löwdin's method, and our own script averages over energy, so counts and shares are approximate.", "A shell's centre is the mean energy of the middle 80% of its filled states, over all its element's atoms, and its marks are the means around their 10% and 90% points. Its count includes its share of the bonds, so a formally empty shell has one too.", "Energies are from the Fermi level, and states are counted down to −12 eV, or −17 for La 5d. A shell may have gaps between its marks, so its centre is a mean and needn't be a level. Weight in a distant band can pull a mark far out, and the centre too.", "Densities of states are of both spins, and are converged to about 5%, except beside narrow peaks and in dips. Those at the Fermi level are averaged over about 0.1 eV, so beside a steep edge they take in its tail.", "The d shell of La is wide enough to take in part of the neighbours' states, so its weight in the filled states and at the Fermi level can be too high.", "The f shell of La is empty in the free atom, so its count is mixed in from other states, and its weight in the filled states and at the Fermi level depends much on the projection."], "caution": "Some of these results are doubtful; see the notes after them.", "values": {"filled_shells": {"La 5d": {"electrons_per_atom": 2.8, "centre_eV": -2.49, "lower_mark_eV": -5.0, "upper_mark_eV": -0.3}, "La 4f": {"electrons_per_atom": 0.2, "centre_eV": -1.95, "lower_mark_eV": -3.8, "upper_mark_eV": -0.2}, "Cu 3d": {"electrons_per_atom": 9.8, "centre_eV": -3.03, "lower_mark_eV": -3.9, "upper_mark_eV": -2.2}}, "states_at_the_fermi_level_per_eV_per_atom": 0.42, "mean_states_per_eV_per_atom_in_ranges_from_the_fermi_level": {"−1.5 to 0 eV": 0.4, "−0.3 to 0 eV": 0.37, "0 to 0.3 eV": 0.48, "0 to 1.5 eV": 0.37}, "shares_at_the_fermi_level_percent": {"La 5d": 34, "Cu 3d": 10, "La 4f": 4, "the rest": 52}, "states_at_the_fermi_level_per_eV_per_atom_of_its_element": {"La 5d": 0.99, "La 4f": 0.12, "Cu 3d": 0.067}}, "structure": {"cell": {"a": 5.294, "b": 9.385, "c": 9.351}, "sites": [["La", "4k", 0.25, 0.25, 0.746], ["Mg", "2a", 0, 0, 0], ["Mg", "2b", 0, 0.5, 0], ["Mg", "2c", 0.5, 0, 0.5], ["Cu", "2d", 0, 0, 0.5], ["Cu", "4k", 0.25, 0.25, 0.0673], ["Cu", "4k", 0.25, 0.25, 0.4381], ["Cu", "8l", 0.2328, 0.0639, 0.2561]], "relaxed_in": "r²SCAN", "starting_structure": "a guess, made by putting other elements into another crystal's structure, and relaxing or resizing it with learned potentials"}, "ground_state": {"method": "r²SCAN", "program": "our DFT code", "energy_above_hull_meV_per_atom": 38, "magnetic_order": "none"}, "notes_on_the_results": {"notes": ["Within 1.5 eV of the Fermi level the density of states, per eV and atom and averaged over about 0.1 eV, is highest (0.50) at +0.15 eV. Within 1.5 eV of the Fermi level it is lowest (0.27) at +1.35 eV.", "The rest of the states lies in shells that aren't named, such as most elements' outer s, or in no orbital, as between the atoms. At the Fermi level it is so large that the named shells are a poor description. Most metals' empty p shells aren't projected on, so their neighbours' counts and shares take in part of that weight."]}, "run_times": {"this_property": ["Our DFT code, r²SCAN single point with density of states (14 atoms, 256 k-points, 1,372-point k-mesh for the density of states): 97 s on 16 vCPUs (Intel Xeon)."]}}